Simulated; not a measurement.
{"formula": "Sr7Y6SF30", "space_group": "R-3", "property": "orbital make-up of the electronic states", "method": {"name": "r²SCAN, with Löwdin's projections of the states", "program": "our DFT code", "known_error": "In our tests on 61 crystals, our DFT code and VASP agreed within 0.05 eV on a centre and 1 point on a share nine times in ten, but another choice of orbitals often changes a share by 10 to 60% of itself, and typically moves a centre by 0.1 eV, or by 0.3 for an early metal's d and 0.7 for a metal's p."}, "notes": ["Our DFT code projects the states on free atoms' orbitals, made orthogonal by Löwdin's method, and our own script averages over energy, so counts and shares are approximate.", "A shell's centre is the mean energy of the middle 80% of its filled states, over all its element's atoms, and its marks are the means around their 10% and 90% points. Its count includes its share of the bonds, so a formally empty shell has one too.", "What a shell has below the lowest energy that is counted, as in the 2s bands of N, O and F, is left out, so its count can be short.", "Energies are from the valence-band top, and states are counted down to −12 eV. A shell may have gaps between its marks, so its centre is a mean and needn't be a level. Weight in a distant band can pull a mark far out, and the centre too.", "The shares of the highest filled and the lowest empty state are means over any states that are degenerate with them. Those within 0.3 eV can differ, since a flatter band nearby can outweigh that state.", "The rest of the states lies in shells that aren't named, such as most elements' outer s, or in no orbital, as between the atoms. Most metals' empty p shells aren't projected on, so their neighbours' counts and shares take in part of that weight.", "The empty d shell of Sr is projected on for the shares, and not for the counts.", "The d shells of Sr and Y are wide enough to take in part of the neighbours' states, so their weight in the filled states can be too high.", "The remaining notes are on the crystal's structure and ground state.", "The gap of a halide in r²SCAN is typically 25 to 35% too narrow, by our tests."], "structure": {"cell": {"a": 14.441, "c": 9.834}, "sites": [["Sr", "3a", 0, 0, 0], ["Sr", "18f", 0.0116, 0.4353, 0.6718], ["Y", "18f", 0.052, 0.8684, 0.3268], ["S", "3b", 0, 0, 0.5], ["F", "18f", 0.0235, 0.4426, 0.9242], ["F", "18f", 0.0286, 0.4263, 0.4212], ["F", "18f", 0.0393, 0.9002, 0.7514], ["F", "18f", 0.051, 0.8655, 0.0875], ["F", "18f", 0.057, 0.2305, 0.5029]], "relaxed_in": "r²SCAN", "starting_structure": "a guess, made by putting other elements into another crystal's structure, and relaxing or resizing it with learned potentials"}, "values": {"filled_shells": {"Y 4d": {"electrons_per_atom": 1.0, "centre_eV": -4.66, "lower_mark_eV": -5.9, "upper_mark_eV": -1.8}, "S 3p": {"electrons_per_atom": 4.9, "centre_eV": -0.09, "lower_mark_eV": -1.9, "upper_mark_eV": 0.0}, "F 2p": {"electrons_per_atom": 5.7, "centre_eV": -3.97, "lower_mark_eV": -5.2, "upper_mark_eV": -3.1}}, "shares_within_0.3_eV_of_the_valence_band_top_percent": {"S 3p": 73, "F 2p": 13, "Y 4d": 10, "the rest": 4}, "shares_within_0.3_eV_of_the_conduction_band_bottom_percent": {"Y 4d": 80, "F 2p": 5, "Sr 4d": 1, "the rest": 14}, "shares_of_the_highest_filled_state_percent": {"S 3p": 74, "F 2p": 13, "Y 4d": 9, "Sr 4d": 1, "the rest": 3}, "shares_of_the_lowest_empty_state_percent": {"Y 4d": 83, "F 2p": 4, "the rest": 13}}, "ground_state": {"method": "r²SCAN", "program": "our DFT code", "energy_above_hull_meV_per_atom": 0, "magnetic_order": "none"}, "notes_on_the_results": {"notes": ["The remaining notes are on the crystal's structure and ground state.", "The crystal's relaxation began in space group R3 with 44 atoms in the primitive cell, and ended within 0.03 Å of the higher symmetry of space group R-3."]}, "run_times": {"this_property": ["Our DFT code, r²SCAN single point with density of states, 2 runs (44 atoms, 4×4×4 k-mesh, 7×7×7 k-mesh for the density of states): 2.4 to 3.8 min each on 16 vCPUs (AMD EPYC).", "Of these, the runs added for the analysis of the shells (methods run: r²SCAN) used 61 vCPU-minutes.", "Of these, the runs added for the analysis of the band edges (methods run: r²SCAN) used 38 vCPU-minutes.", "A calculation may also rest on runs that weren't added for it."]}}